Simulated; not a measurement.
{"material": "Pbca ZnAs(010) on P6₃/m Si₃N₄(10-10)", "family": "junctions of semiconductors and insulators", "design": {"substrate": "Si3N4", "film": "ZnAs", "fit": 1}, "method": "One abrupt interface between two stoichiometric slabs in vacuum, at 0 K, with the film strained to the substrate. Indices are on the axes of each space group's standard setting. Each crystal was relaxed beforehand in r²SCAN+rVV10 in VASP. The learned potential PET-MAD ranked its faces and endings, and with D3 chose the arrangement, and but for magnetic metals and some other magnets set the film's thinning and inner displacements and each slab's far face, which DFT holds as they are. r²SCAN+rVV10 in our DFT code (PAW, 480 eV, dipole correction) relaxed up to 6 Å on each side of the interface, and the same atoms of each slab alone, for up to three pairs of endings. The values are those of the pair with the highest work of separation less the cost of its two cuts, which is the potential's less what the bare slabs gain in DFT. Band edges are those of the unstrained bulk crystals in HSE06, plus any spin–orbit shift, lined up by the atoms' potentials in each slab's middle, and followed to the interface along any field there. The spin–orbit shifts of ZnAs are from r²SCAN in VASP.", "check_against_measurements": {"summary": "The valence offsets were compared with published measurements on 103 pairs, whatever face was measured, and the conduction offsets on 40, many of them derived from measured gaps. They were 0.91 and 0.93 eV off (root mean square). Half of the valence offsets were within 0.38 eV, but 19 missed by over 1 eV, and the worst by 3.9 eV. Sorted afterwards, those with a face that is said to be made neutral by a partly filled plane, or with a warning of a field, did no better than predicting no change, and those with a gap of over 6 eV were about 1.2 eV off. The work and the dipole are unchecked. About a fifth of the library was added after this comparison: most of its magnets, ordered alloys and semimetals, every crystal of over 24 atoms, and those with Pr, Nd or a noble gas.", "properties": {"valence offset": {"bar": "missed, with a mean error in a change of 0.92 eV, against a bar of 0.35 and 1.76 for predicting no change", "least_change_taken_as_resolved": "0.95 eV"}, "conduction offset": {"bar": "missed, with a mean error in a change of 0.70 eV, against a bar of 0.35 and 1.42 for predicting no change", "least_change_taken_as_resolved": "0.95 eV"}}}, "warnings": ["Nothing tests how far the two crystals would react in time, or whether this interface could be grown. Other faces, endings or oxygen contents can give very different values."], "caution": "Some of these results are doubtful; see the notes after them.", "substrate": {"formula": "Si3N4", "space_group": "P6_3/m", "lattice_lengths_A": [7.597, 7.597, 2.903], "face": "(10-10)", "cells_in_the_ending": 1, "outer_planes_before_relaxing": "Si, N₃ at 0.6 Å, Si at 1.1 Å, Si at 1.5 Å", "on_the_relaxed_bare_face": "each element's outermost atom lies at a depth of 0.0 Å for N and 0.1 Å for Si", "hse06_gap_eV": 5.78, "r2scan_rvv10_gap_without_spin_orbit_coupling_eV": 4.97, "spin_orbit_coupling_included": false, "bare_ionisation_energy_eV": 7.52, "bare_electron_affinity_eV": 1.74}, "film": {"formula": "ZnAs", "space_group": "Pbca", "lattice_lengths_A": [5.661, 7.215, 7.531], "face": "(010)", "cells_in_the_ending": 1, "outer_planes_before_relaxing": "Zn₂, As₂ at 0.3 Å, As₂ at 1.4 Å, Zn₂ at 1.7 Å", "on_the_relaxed_bare_face": "each element's outermost atom lies at a depth of 0.0 Å for As and 0.8 Å for Zn", "note": "The lattice lengths are the unstrained crystal's, and the bare levels the strained film's.", "hse06_gap_eV": 0.91, "r2scan_rvv10_gap_without_spin_orbit_coupling_eV": 0.78, "spin_orbit_coupling_included": true, "bare_ionisation_energy_eV": 4.92, "bare_electron_affinity_eV": 4.01}, "fit": "1 cell of ZnAs(010) on 2 of Si₃N₄(10-10), with [100] along [0001], in 44.1 Å² and 140 atoms; the film is strained by +2.5% and +0.9% in the plane and −1.0% along its normal", "values": {"valence_offset_eV": 2.26, "conduction_offset_eV": -2.61, "work_of_separation_J_per_m2": 2.23, "shortest_distance_across_A": 2.05, "interface_dipole_eV": -0.34, "alignment": "straddling (type I), with the lower conduction edge in ZnAs and the higher valence edge in ZnAs"}, "standard_errors": {}, "definitions": {"valence_offset_eV": "The film's valence edge less the substrate's.", "conduction_offset_eV": "The film's conduction edge less the substrate's.", "work_of_separation_J_per_m2": "The energy to part the interface into two relaxed slabs, with the film still strained.", "shortest_distance_across_A": "The shortest distance between an atom of the substrate and one of the film.", "interface_dipole_eV": "How far joining raises the film's levels against the substrate's, from where a common vacuum level puts them."}, "search": ["the learned potential PET-MAD, with D3's dispersion, relaxed 32 placings, and has a work of separation of 2.34 J/m² for this one", "Si₃N₄ ends, before relaxing and in one cell of its face, in Si, N₃ at 0.6 Å, Si at 1.1 Å, Si at 1.5 Å", "ZnAs ends, before relaxing and in one cell of its face, in Zn₂, As₂ at 0.3 Å, As₂ at 1.4 Å, Zn₂ at 1.7 Å"], "other_endings": [], "bonding": "shortest distance across 2.05 Å (Zn–N, the film's atom first); contacts within 1.17 times their covalent radii and 0.7 Å of both atoms' shortest: Zn–N 9.1 per nm² at 2.05–2.11 Å, As–Si 4.5 per nm² at 2.39–2.40 Å", "structure": {"cell_A": [[5.805, 0.0, 0.0], [0.0, 7.597, 0.0], [0.0, 0.0, 56.0]], "symbols": "Si N N N Si Si N N Si Si N N N Si Si N N N Si Si N N Si Si N N N Si Si N N N Si Si N N Si Si N N N Si Si N N N Si Si N N Si Si N N N Si Si N N N Si Si N N Si Si N N N Si Si N N N Si Si N N Si Si N N N Si Zn Zn As As As As Zn Zn Zn Zn As As As As Zn Zn Zn Zn As As As As Zn Zn Zn Zn As As As As Zn Zn Zn Zn As As As As Zn Zn Zn Zn As As As As Zn Zn Zn Zn As As As As Zn Zn", "substrate_atoms": 84, "positions_from_the_learned_potential_A": [[0.72, 7.37, 6.82], [2.18, 3.79, 6.64], [2.18, 6.57, 6.76], [0.73, 1.39, 6.94], [2.18, 2.33, 7.35], [2.18, 5.01, 7.72], [0.73, 5.27, 8.67], [2.18, 2.35, 9.11], [0.73, 2.41, 10.05], [0.72, 5.4, 10.41], [2.18, 6.23, 10.85], [0.73, 1.01, 11.07], [0.73, 3.8, 11.07], [2.18, 0.22, 11.56], [0.73, 3.58, 12.8], [2.18, 7.6, 13.27], [2.18, 2.78, 13.29], [0.73, 5.17, 13.5], [2.18, 6.0, 13.94], [2.18, 1.38, 14.32], [0.73, 1.41, 15.27], [2.18, 6.19, 15.67], [0.73, 6.22, 16.62], [0.73, 1.59, 16.99], [2.18, 2.43, 17.44], [0.73, 4.82, 17.64], [0.73, 0.0, 17.66], [2.18, 4.01, 18.14], [0.73, 7.38, 19.37], [2.18, 3.81, 19.85], [2.18, 6.58, 19.89], [0.73, 1.37, 20.09], [2.18, 2.21, 20.51], [2.18, 5.18, 20.9], [0.71, 5.2, 21.84], [2.18, 2.43, 22.23], [0.74, 2.39, 23.17], [0.71, 5.29, 23.57], [2.18, 6.08, 23.96], [0.74, 0.89, 24.05], [0.75, 3.7, 24.28], [2.15, 0.06, 24.58], [3.63, 7.37, 6.82], [5.08, 3.79, 6.64], [5.08, 6.57, 6.76], [3.63, 1.39, 6.94], [5.08, 2.33, 7.35], [5.08, 5.01, 7.72], [3.63, 5.27, 8.67], [5.08, 2.35, 9.11], [3.63, 2.41, 10.05], [3.63, 5.4, 10.41], [5.08, 6.23, 10.85], [3.63, 1.01, 11.07], [3.63, 3.8, 11.07], [5.08, 0.22, 11.56], [3.63, 3.58, 12.8], [5.08, 7.6, 13.27], [5.08, 2.78, 13.29], [3.63, 5.17, 13.5], [5.08, 6.0, 13.94], [5.08, 1.38, 14.32], [3.63, 1.41, 15.27], [5.08, 6.19, 15.67], [3.63, 6.22, 16.62], [3.63, 1.59, 16.99], [5.08, 2.43, 17.44], [3.63, 4.82, 17.64], [3.63, 0.0, 17.66], [5.08, 4.01, 18.14], [3.63, 7.38, 19.37], [5.08, 3.79, 19.85], [5.08, 6.58, 19.88], [3.63, 1.37, 20.08], [5.08, 2.2, 20.52], [5.08, 5.17, 20.88], [3.65, 5.21, 21.84], [5.08, 2.39, 22.25], [3.62, 2.41, 23.19], [3.66, 5.29, 23.57], [5.08, 6.15, 24.14], [3.57, 0.9, 24.07], [3.67, 3.73, 24.29], [5.06, 0.23, 24.63], [4.41, 6.75, 48.5], [1.51, 1.36, 48.51], [0.44, 5.31, 49.36], [3.34, 2.81, 49.36], [2.01, 6.63, 47.98], [4.91, 1.49, 47.98], [4.63, 4.24, 47.72], [1.71, 3.86, 47.72], [1.07, 6.97, 45.74], [3.98, 1.15, 45.74], [5.02, 5.18, 45.46], [2.12, 2.94, 45.46], [3.4, 6.71, 44.43], [0.49, 1.41, 44.43], [1.52, 4.94, 44.15], [4.42, 3.18, 44.15], [4.43, 6.98, 42.21], [1.52, 1.14, 42.21], [0.49, 5.21, 41.93], [3.39, 2.91, 41.92], [2.08, 6.71, 40.86], [4.98, 1.41, 40.86], [3.96, 4.94, 40.58], [1.05, 3.18, 40.58], [1.05, 6.98, 38.64], [3.96, 1.14, 38.64], [4.98, 5.21, 38.35], [2.08, 2.91, 38.35], [3.4, 6.71, 37.29], [0.49, 1.41, 37.29], [1.52, 4.94, 37.01], [4.42, 3.18, 37.01], [4.43, 6.98, 35.07], [1.52, 1.14, 35.07], [0.49, 5.21, 34.78], [3.39, 2.91, 34.78], [2.08, 6.71, 33.72], [4.98, 1.41, 33.72], [3.96, 4.94, 33.44], [1.05, 3.18, 33.44], [1.05, 6.98, 31.5], [3.96, 1.14, 31.49], [4.98, 5.21, 31.21], [2.08, 2.91, 31.21], [3.39, 6.68, 30.16], [0.45, 1.44, 30.24], [1.49, 4.91, 29.79], [4.39, 3.22, 29.87], [4.38, 6.59, 27.9], [1.43, 1.29, 28.07], [0.57, 5.18, 27.46], [3.35, 2.75, 27.65], [2.19, 6.98, 26.86], [5.13, 1.18, 26.83], [2.18, 3.71, 25.72], [5.13, 3.57, 25.76]], "relaxed_positions_A": [[0.72, 7.37, 6.82], [2.18, 3.79, 6.64], [2.18, 6.57, 6.76], [0.73, 1.39, 6.94], [2.18, 2.33, 7.35], [2.18, 5.01, 7.72], [0.73, 5.27, 8.67], [2.18, 2.35, 9.11], [0.73, 2.41, 10.05], [0.72, 5.4, 10.41], [2.18, 6.23, 10.85], [0.73, 1.01, 11.07], [0.73, 3.8, 11.07], [2.18, 0.22, 11.56], [0.73, 3.58, 12.8], [2.18, 7.6, 13.27], [2.18, 2.78, 13.29], [0.73, 5.17, 13.5], [2.18, 6.0, 13.94], [2.18, 1.38, 14.32], [0.73, 1.41, 15.27], [2.18, 6.19, 15.67], [0.73, 6.22, 16.62], [0.73, 1.59, 16.99], [2.18, 2.43, 17.44], [0.73, 4.82, 17.64], [0.73, 0.0, 17.66], [2.18, 4.01, 18.14], [0.73, 7.38, 19.37], [2.18, 3.8, 19.85], [2.18, 6.58, 19.88], [0.73, 1.37, 20.08], [2.18, 2.21, 20.52], [2.18, 5.18, 20.91], [0.71, 5.2, 21.85], [2.19, 2.42, 22.24], [0.74, 2.4, 23.19], [0.71, 5.3, 23.58], [2.18, 6.1, 23.96], [0.74, 0.91, 24.08], [0.75, 3.72, 24.29], [2.15, 0.08, 24.63], [3.63, 7.37, 6.82], [5.08, 3.79, 6.64], [5.08, 6.57, 6.76], [3.63, 1.39, 6.94], [5.08, 2.33, 7.35], [5.08, 5.01, 7.72], [3.63, 5.27, 8.67], [5.08, 2.35, 9.11], [3.63, 2.41, 10.05], [3.63, 5.4, 10.41], [5.08, 6.23, 10.85], [3.63, 1.01, 11.07], [3.63, 3.8, 11.07], [5.08, 0.22, 11.56], [3.63, 3.58, 12.8], [5.08, 7.6, 13.27], [5.08, 2.78, 13.29], [3.63, 5.17, 13.5], [5.08, 6.0, 13.94], [5.08, 1.38, 14.32], [3.63, 1.41, 15.27], [5.08, 6.19, 15.67], [3.63, 6.22, 16.62], [3.63, 1.59, 16.99], [5.08, 2.43, 17.44], [3.63, 4.82, 17.64], [3.63, 0.0, 17.66], [5.08, 4.01, 18.14], [3.63, 7.38, 19.37], [5.08, 3.79, 19.85], [5.08, 6.57, 19.87], [3.63, 1.37, 20.07], [5.08, 2.2, 20.53], [5.08, 5.17, 20.88], [3.65, 5.21, 21.84], [5.08, 2.39, 22.26], [3.62, 2.41, 23.21], [3.66, 5.31, 23.57], [5.08, 6.17, 24.13], [3.57, 0.92, 24.12], [3.68, 3.75, 24.3], [5.06, 0.24, 24.68], [4.4, 6.72, 48.56], [1.49, 1.32, 48.57], [0.43, 5.27, 49.41], [3.33, 2.78, 49.41], [1.99, 6.6, 48.03], [4.89, 1.46, 48.03], [4.61, 4.21, 47.78], [1.7, 3.83, 47.78], [1.05, 6.94, 45.8], [3.96, 1.12, 45.79], [5.01, 5.15, 45.52], [2.11, 2.91, 45.52], [3.38, 6.68, 44.49], [0.48, 1.38, 44.49], [1.51, 4.91, 44.21], [4.41, 3.15, 44.2], [4.41, 6.95, 42.27], [1.51, 1.1, 42.26], [0.48, 5.17, 41.98], [3.38, 2.88, 41.98], [2.07, 6.67, 40.92], [4.97, 1.38, 40.92], [3.94, 4.91, 40.63], [1.04, 3.14, 40.64], [1.04, 6.95, 38.69], [3.94, 1.11, 38.69], [4.97, 5.17, 38.41], [2.07, 2.88, 38.41], [3.38, 6.68, 37.35], [0.48, 1.38, 37.34], [1.51, 4.91, 37.06], [4.41, 3.15, 37.06], [4.41, 6.95, 35.12], [1.51, 1.1, 35.12], [0.48, 5.17, 34.84], [3.38, 2.88, 34.84], [2.07, 6.67, 33.77], [4.97, 1.38, 33.77], [3.94, 4.91, 33.49], [1.04, 3.14, 33.49], [1.04, 6.95, 31.55], [3.94, 1.11, 31.55], [4.97, 5.17, 31.27], [2.07, 2.88, 31.27], [3.36, 6.66, 30.21], [0.44, 1.39, 30.28], [1.48, 4.88, 29.83], [4.38, 3.17, 29.92], [4.36, 6.6, 27.96], [1.43, 1.29, 28.1], [0.51, 5.16, 27.51], [3.32, 2.76, 27.66], [2.15, 6.93, 26.9], [5.11, 1.18, 26.88], [2.2, 3.76, 25.73], [5.16, 3.59, 25.8]], "largest_force_eV_per_A": 0.04}, "notes_on_the_results": {"warnings": ["Alone, the slab of Si₃N₄ has states deep in its gap, as a face that isn't fully reconstructed does. Its bare levels, the dipole and the work may therefore be far from a real surface's, and so may the line-up where the crystals hardly bond.", "The joined cell has rearranged, moving an atom of Zn in ZnAs by 2.2 Å, and another search could end elsewhere.", "The comparison with measurements had no search of the whole zone, and took every spin–orbit shift from r²SCAN, so it doesn't test how the edges of ZnAs are found here."]}, "run_times": ["structure search with the learned potential PET-MAD and D3 (140 atoms): 732 s on 16 vCPUs (AMD EPYC).", "r²SCAN+rVV10 potentials and edges of a bulk crystal in our DFT code, 2 runs (14 to 16 atoms): 7 s each on 16 vCPUs (AMD EPYC).", "HSE06 band edges of a bulk crystal in our DFT code, 2 runs (14 to 16 atoms): 12 to 13 s each on 16 vCPUs (AMD EPYC).", "r²SCAN+rVV10 relaxation of a slab in our DFT code, 3 runs (56 to 140 atoms): 53 to 518 s each on 16 vCPUs (AMD EPYC).", "r²SCAN+rVV10 single point of a slab in our DFT code, 3 runs (56 to 140 atoms): 37 to 216 s each on 16 vCPUs (AMD EPYC).", "HSE06 band edges of Si₃N₄, at listed points and over the zone, in our DFT code (14 atoms): 13 s on 16 vCPUs (Intel Xeon).", "HSE06 band edges of ZnAs, at listed points and over the zone, in our DFT code (16 atoms): 15 s on 16 vCPUs (AMD EPYC)."]}